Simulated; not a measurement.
{"formula": "Fr2ErAgBr6", "space_group": "Fm-3m", "property": "effective masses", "method": {"name": "r²SCAN+rVV10 without spin–orbit coupling or phonons, as the bare bands' conductivity masses, averaged over each edge's carriers at 300 K", "program": "Our DFT code and BoltzTraP2 26.3.1", "known_error": "We have no test with 4f electrons in the core, and in our tests against HSE06 with spin–orbit coupling, r²SCAN's mean masses were 8% off for the electrons of 12 semiconductors and 13% off for the holes of nine, which were mostly too light."}, "notes": ["The distance to the next band is the least at one k-point, among the states within 0.1 eV of the edge.", "Spin–orbit coupling on its heavy atoms can change the masses markedly.", "Real 4f levels, which are left out, can lie within the gap, and then take the place of a band edge.", "Spin–orbit coupling splits a degenerate valence top, and in our tests on nine cubic crystals made the holes' density-of-states mass 1.8 times lighter.", "The remaining notes are on the crystal's structure and ground state.", "Nearly all the compounds of Fr from which the hull is built are copies of like elements' compounds, so a missing competing phase is likelier than usual.", "Er is calculated as trivalent, with its 4f electrons held in the core, so their moment and levels are left out. Its PAW file is pslibrary's, regenerated with an added f projector that was set by agreement with VASP.", "r²SCAN+rVV10 puts Cu's and Ag's filled d levels too high, so such a compound's gap is typically 1 to 2 eV too narrow, and can close.", "With spin–orbit coupling a gap in r²SCAN+rVV10 is usually too narrow, so it needn't be nearer the real one than the gap without.", "The ground state's values with spin–orbit coupling are our DFT code's without it, plus the changes that VASP finds in r²SCAN, since our DFT code can't add it with our PAW files that hold 4f electrons in the core."], "caution": "The crystal's structure or ground state is in some doubt; see the notes after the results.", "structure": {"cell": {"a": 11.143}, "sites": [["Fr", "8c", 0.25, 0.25, 0.25], ["Ag", "4a", 0, 0, 0], ["Er", "4b", 0.5, 0.5, 0.5], ["Br", "24e", 0.2535, 0, 0]], "relaxed_in": "r²SCAN+rVV10", "starting_structure": "a guess, made by putting other elements into another crystal's structure, with its cell estimated from like compounds, by learned potentials and a fit to DFT's volumes"}, "values": {"electron_mass_mₑ": 0.29, "electron_density_of_states_mass_mₑ": 0.29, "effective_density_of_conduction_states_at_300_K_per_cm3": 3.9e+18, "conduction_bottom_at": "Γ", "distance_to_the_next_conduction_band_eV": 0.57, "hole_mass_mₑ": 0.85, "hole_density_of_states_mass_mₑ": 7.0, "effective_density_of_valence_states_at_300_K_per_cm3": 4.6e+20, "valence_top_at": "L", "distance_to_the_next_valence_band_eV": 0.0}, "ground_state": {"method": "r²SCAN+rVV10", "program": "our DFT code", "energy_above_hull_meV_per_atom": 0, "magnetic_order_without_4f_moments": "none"}, "notes_on_the_results": {"notes": ["Two bands meet at the valence top, to within 5 meV.", "The remaining notes are on the crystal's structure and ground state.", "The ground state's band edges weren't searched for again with spin–orbit coupling, so its gap with that may be too wide."]}, "run_times": {"this_property": ["Our DFT code, r²SCAN+rVV10 single point with band energies, 2 runs (10 atoms, 3×3×3 k-mesh): 27 s (bands at 16 k-points) and 30 s (bands at 1 k-point) on 4 vCPUs (Intel Xeon).", "Our DFT code, r²SCAN+rVV10 single point with band energies, 5 runs (10 atoms, 3×3×3 k-mesh): from 16 s (bands at 134 k-points) to 46 s (bands at 320 k-points) on 16 vCPUs, summing to 2.1 min.", "BoltzTraP2, band interpolation and Boltzmann transport (10 atoms, 3 bands, 449 irreducible k-points): 8 s on 4 vCPUs (AMD EPYC).", "Together these used 38 vCPU-minutes."]}}